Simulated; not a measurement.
{"formula": "SrGaAtO6", "space_group": "P-31c", "property": "effective masses", "method": {"name": "r²SCAN without spin–orbit coupling or phonons, as the bare bands' conductivity masses, averaged over each edge's carriers at 300 K", "program": "The DFT code and BoltzTraP2 26.3.1"}, "notes": ["A carrier's mass is the harmonic mean over directions.", "The distance to the next band is the least at one k-point, among the states within 0.1 eV of the edge.", "Spin–orbit coupling on its heavy atoms can change the masses markedly.", "Coordinates of k are in the reciprocal axes of the conventional cell.", "The remaining notes are on the crystal's structure and ground state.", "Nearly all the compounds of At from which the hull is built are copies of like elements' compounds, so a missing competing phase is likelier than usual.", "Spin–orbit coupling, left out unless a result names it, is strong in At. In our r²SCAN tests it raised four astatides' formation energies by 0.2 eV per At atom, lowered KAtF₄'s by as much, and narrowed the astatides' gaps by up to 0.9 eV.", "The gap in r²SCAN is typically 20 to 30% too narrow, by our tests."], "caution": "Some of these results are doubtful; see the notes after them.", "structure": {"cell": {"a": 5.259, "c": 10.868}, "sites": [["Sr", "2b", 0, 0, 0], ["Ga", "2c", "1/3", "2/3", 0.25], ["At", "2d", "2/3", "1/3", 0.25], ["O", "12i", 0.001, 0.3776, 0.147]], "relaxed_in": "r²SCAN", "starting_structure": "a guess, made by putting other elements into another crystal's structure, with its cell estimated from like compounds, by learned potentials and a fit to DFT's volumes"}, "values": {"electron_mass_mₑ": 0.71, "electron_masses_by_direction_mₑ": {"in the ab plane": 0.6, "along c": 1.1}, "electron_density_of_states_mass_mₑ": 0.68, "effective_density_of_conduction_states_at_300_K_per_cm3": 1.4e+19, "conduction_bottom_at": "Γ", "distance_to_the_next_conduction_band_eV": 0.24, "hole_mass_mₑ": 8.0, "hole_masses_by_direction_mₑ": {"in the ab plane": 11, "along c": 5.3}, "hole_density_of_states_mass_mₑ": 18, "effective_density_of_valence_states_at_300_K_per_cm3": 1.9e+21, "valence_top_at": "near k = (0.2, 0.16, 0.39)", "distance_to_the_next_valence_band_eV": 0.0}, "ground_state": {"method": "r²SCAN", "program": "dft", "energy_above_hull_meV_per_atom": 64, "magnetic_order": "none"}, "notes_on_the_results": {"notes": ["A check of the slopes at some points suggests that the interpolation makes the holes about 10% too heavy."], "on_the_method": {"known_error": "We have no test on bands as narrow as its holes', whose masses depend strongly on the functional, and whose real carriers often hop as small polarons, while in our tests the electrons' masses of 12 semiconductors were 8% off HSE06's."}}, "run_times": {"this_property": ["r²SCAN single point with band energies, 2 runs (18 atoms, 48 k-points): 12 s (bands at 1 k-point) and 25 s (bands at 35 k-points) on 4 vCPUs (Intel Xeon).", "r²SCAN single point with band energies, 4 runs (18 atoms, 48 k-points): from 17 s (bands at 72 k-points) to 48 s (bands at 320 k-points) on 16 vCPUs (Intel Xeon), summing to 2.2 min.", "BoltzTraP2, band interpolation and Boltzmann transport (18 atoms, 10 bands, 264 irreducible k-points): 6 s on 4 vCPUs (AMD EPYC).", "Together these used 39 vCPU-minutes."]}}